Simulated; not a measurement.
{"formula": "CrRh2O6", "space_group": "P4_2/mnm", "property": "orbital make-up of the electronic states", "method": {"name": "r²SCAN, with Löwdin's projections of the states", "program": "our DFT code", "known_error": "In our tests on 61 crystals, our DFT code and VASP agreed within 0.05 eV on a centre and 1 point on a share nine times in ten, but another choice of orbitals often changes a share by 10 to 60% of itself, and typically moves a centre by 0.1 eV, or by 0.3 for an early metal's d and 0.7 for a metal's p."}, "notes": ["Our DFT code projects the states on free atoms' orbitals, made orthogonal by Löwdin's method, and our own script averages over energy, so counts and shares are approximate.", "A shell's centre is the mean energy of the middle 80% of its filled states, over all its element's atoms, and its marks are the means around their 10% and 90% points. Its count includes its share of the bonds, so a formally empty shell has one too.", "What a shell has below the lowest energy that is counted, as in the 2s bands of N, O and F, is left out, so its count can be short.", "Energies are from the Fermi level, and states are counted down to −12 eV. A shell may have gaps between its marks, so its centre is a mean and needn't be a level. Weight in a distant band can pull a mark far out, and the centre too.", "Densities of states are of both spins, and are converged to about 5%, except beside narrow peaks and in dips. Those at the Fermi level are averaged over about 0.1 eV, so beside a steep edge they take in its tail.", "The rest of the states lies in shells that aren't named, such as most elements' outer s, or in no orbital, as between the atoms. Most metals' empty p shells aren't projected on, so their neighbours' counts and shares take in part of that weight.", "The remaining notes are on the crystal's structure and ground state.", "Without a U, r²SCAN can turn an insulating oxide or halide with moments into a metal.", "r²SCAN can give a metal moments that are too large, or that the real one lacks, and can choose the wrong order."], "caution": "The crystal's structure or ground state is in some doubt; see the notes after the results.", "values": {"filled_shells": {"Cr 3d": {"electrons_per_atom": 4.0, "centre_eV": -3.21, "lower_mark_eV": -6.6, "upper_mark_eV": -0.7}, "Rh 4d": {"electrons_per_atom": 6.9, "centre_eV": -3.42, "lower_mark_eV": -7.0, "upper_mark_eV": -0.7}, "O 2p": {"electrons_per_atom": 4.8, "centre_eV": -4.25, "lower_mark_eV": -6.9, "upper_mark_eV": -1.2}}, "states_at_the_fermi_level_per_eV_per_atom": 0.24, "mean_states_per_eV_per_atom_in_ranges_from_the_fermi_level": {"−1.5 to 0 eV": 0.77, "−0.3 to 0 eV": 0.41, "0 to 0.3 eV": 0.17, "0 to 1.5 eV": 0.22}, "shares_at_the_fermi_level_percent": {"O 2p": 48, "Rh 4d": 39, "Cr 3d": 11, "the rest": 2}, "states_at_the_fermi_level_per_eV_per_atom_of_its_element": {"Cr 3d": 0.23, "Rh 4d": 0.42, "O 2p": 0.17}}, "structure": {"cell": {"a": 4.468, "c": 9.085}, "sites": [["Cr", "2a", 0, 0, 0], ["Rh", "4e", 0, 0, 0.3324], ["O", "4f", 0.2996, 0.2996, 0], ["O", "8j", 0.3076, 0.3076, 0.3383]], "relaxed_in": "r²SCAN", "starting_structure": "a guess, made by putting other elements into another crystal's structure, and relaxing or resizing it with learned potentials"}, "ground_state": {"method": "r²SCAN", "program": "our DFT code", "energy_above_hull_meV_per_atom": 0, "magnetic_order": "ferrimagnetic"}, "notes_on_the_results": {"notes": ["Within 1.5 eV of the Fermi level the density of states, per eV and atom and averaged over about 0.1 eV, is highest (1.27) at −1.25 eV. It stays above half of that from −1.63 to −0.73 eV, which reaches beyond those 1.5 eV. Within 1.5 eV of the Fermi level it is lowest (0.041) at +1.45 eV.", "The remaining notes are on the crystal's structure and ground state.", "The ground state leaves out spin–orbit coupling, which is strong on Rh, and can change or remove the moments, and with them the order and any gap."]}, "run_times": {"this_property": ["Our DFT code, r²SCAN single point with density of states (18 atoms, 256 k-points, 1,800-point k-mesh for the density of states, spin-polarised): 54 s on 16 vCPUs (AMD EPYC)."]}}